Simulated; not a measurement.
{"material": "Fm-3m MgO(100) on P2₁/c BaO₂H₂(001)", "family": "junctions of semiconductors and insulators", "design": {"substrate": "BaO2H2", "film": "MgO", "fit": 1}, "method": "One abrupt interface between two stoichiometric slabs in vacuum, at 0 K, with the film strained to the substrate. Indices are on the axes of each space group's standard setting. Each crystal was relaxed beforehand in r²SCAN+rVV10 in VASP. The learned potential PET-MAD ranked its faces and endings, and with D3 chose the arrangement, and but for magnetic metals and some other magnets set the film's thinning and inner displacements and each slab's far face, which DFT holds as they are. r²SCAN+rVV10 in our DFT code (PAW, 480 eV, dipole correction) relaxed up to 6 Å on each side of the interface, and the same atoms of each slab alone, for up to three pairs of endings. The values are those of the pair with the highest work of separation less the cost of its two cuts, which is the potential's less what the bare slabs gain in DFT. Band edges are those of the unstrained bulk crystals in HSE06, plus any spin–orbit shift from r²SCAN in VASP, lined up by the atoms' potentials in each slab's middle, and followed to the interface along any field there.", "check_against_measurements": {"summary": "The valence offsets were compared with published measurements on 103 pairs, whatever face was measured, and the conduction offsets on 40, many of them derived from measured gaps. They were 0.91 and 0.93 eV off (root mean square). Half of the valence offsets were within 0.38 eV, but 19 missed by over 1 eV, and the worst by 3.9 eV. Sorted afterwards, those with a face that is said to be made neutral by a partly filled plane, or with a warning of a field, did no better than predicting no change, and those with a gap of over 6 eV were about 1.2 eV off. The work and the dipole are unchecked. About a fifth of the library was added after this comparison: most of its magnets, ordered alloys and semimetals, every crystal of over 24 atoms, and those with Pr, Nd or a noble gas.", "properties": {"valence offset": {"bar": "missed, with a mean error in a change of 0.92 eV, against a bar of 0.35 and 1.76 for predicting no change", "least_change_taken_as_resolved": "0.95 eV"}, "conduction offset": {"bar": "missed, with a mean error in a change of 0.70 eV, against a bar of 0.35 and 1.42 for predicting no change", "least_change_taken_as_resolved": "0.95 eV"}}}, "known_limit": "Our DFT code often warns that a k-mesh, which is shifted off Γ, lacks the crystal's symmetry. For 107 bulk crystals with that warning, the HSE06 gaps were within 0.1 eV of VASP's. Its effect on the slabs is untested.", "warnings": ["Only those faces of BaO₂H₂ that have small cells were tried, so it may have one of lower energy.", "Nothing tests how far the two crystals would react in time, or whether this interface could be grown. Other faces, endings or oxygen contents can give very different values."], "caution": "Some of these results are doubtful; see the notes after them.", "substrate": {"formula": "BaO2H2", "space_group": "P2_1/c", "lattice_lengths_A": [6.698, 7.79, 10.963], "face": "(001)", "cells_in_the_ending": 1, "outer_planes_before_relaxing": "BaO, BaO₂H₃ at 0.7 Å, O at 0.9 Å, H at 1.5 Å", "on_the_relaxed_bare_face": "each element's outermost atom lies at a depth of 0.0 Å for H, 0.6 Å for O and 0.7 Å for Ba", "hse06_gap_eV": 6.48, "r2scan_rvv10_gap_without_spin_orbit_coupling_eV": 5.38, "spin_orbit_coupling_included": true, "bare_ionisation_energy_eV": 5.89, "bare_electron_affinity_eV": -0.59}, "film": {"formula": "MgO", "space_group": "Fm-3m", "lattice_lengths_A": [4.185, 4.185, 4.185], "face": "(100)", "cells_in_the_ending": 1, "outer_planes_before_relaxing": "MgO, MgO at 2.1 Å", "on_the_relaxed_bare_face": "each element's outermost atom lies at a depth of 0.0 Å for O and 0.0 Å for Mg", "note": "The lattice lengths are the unstrained crystal's, and the bare levels the strained film's.", "hse06_gap_eV": 6.69, "r2scan_rvv10_gap_without_spin_orbit_coupling_eV": 5.78, "spin_orbit_coupling_included": false, "bare_ionisation_energy_eV": 6.3, "bare_electron_affinity_eV": -0.4}, "fit": "12 cells of MgO(100) on 2 of BaO₂H₂(001), with [01-3] along [100], in 104.4 Å² and 376 atoms; the film is strained by +4.3% and −4.7% in the plane and +0.1% along its normal", "values": {"valence_offset_eV": 0.69, "conduction_offset_eV": 0.9, "work_of_separation_J_per_m2": 0.67, "shortest_distance_across_A": 2.03, "interface_dipole_eV": 1.09, "alignment": "staggered (type II), with the lower conduction edge in BaO₂H₂ and the higher valence edge in MgO"}, "standard_errors": {}, "definitions": {"valence_offset_eV": "The film's valence edge less the substrate's.", "conduction_offset_eV": "The film's conduction edge less the substrate's.", "work_of_separation_J_per_m2": "The energy to part the interface into two relaxed slabs, with the film still strained.", "shortest_distance_across_A": "The shortest distance between an atom of the substrate and one of the film.", "interface_dipole_eV": "How far joining raises the film's levels against the substrate's, from where a common vacuum level puts them."}, "search": ["the learned potential PET-MAD, with D3's dispersion, relaxed 32 placings, and has a work of separation of 0.80 J/m² for this one", "BaO₂H₂ ends, before relaxing and in one cell of its face, in BaO, BaO₂H₃ at 0.7 Å, O at 0.9 Å, H at 1.5 Å", "MgO ends, before relaxing and in one cell of its face, in MgO, MgO at 2.1 Å"], "other_endings": [], "bonding": "shortest distance across 2.03 Å (O–H, the film's atom first); contacts within 1.17 times their covalent radii and 0.7 Å of both atoms' shortest: Mg–O 4.8 per nm² at 2.11–2.25 Å, O–Ba 4.8 per nm² at 2.78–3.27 Å, Mg–Ba 3.8 per nm² at 2.93–3.33 Å", "structure": {"cell_A": [[6.698, 0.0, 0.0], [0.0, 15.58, 0.0], [0.0, 0.0, 50.4]], "symbols": "Ba O H O H O Ba H O H H O H Ba O H O H O Ba Ba O H O H O Ba H O H H O H Ba O H O H O Ba Ba O H O H O Ba H O H H O H Ba O H O H O Ba Ba O H O H O Ba H O H H O H Ba O H O H O Ba Ba O H O H O Ba H O H H O H Ba O H O H O Ba Ba O H O H O Ba H O H H O H Ba O H O H O Ba Ba O H O H O Ba H O H H O H Ba O H O H O Ba Ba O H O H O Ba H O H H O H Ba O H O H O Ba Mg O Mg O Mg O Mg O Mg O Mg O Mg O Mg O Mg O Mg O Mg O Mg O Mg O Mg O Mg O Mg O Mg O Mg O Mg O Mg O Mg O Mg O Mg O Mg O Mg O Mg O Mg O Mg O Mg O Mg O Mg O Mg O Mg O Mg O Mg O Mg O Mg O Mg O Mg O Mg O Mg O Mg O Mg O Mg O Mg O Mg O Mg O Mg O Mg O Mg O Mg O Mg O Mg O Mg O Mg O Mg O Mg O Mg O Mg O Mg O Mg O Mg O Mg O Mg O Mg O Mg O Mg O Mg O Mg O Mg O Mg O Mg O Mg O Mg O Mg O Mg O Mg O Mg O Mg O Mg O Mg O Mg O Mg O Mg O Mg O Mg O Mg O Mg O Mg O Mg O Mg O Mg O Mg O Mg O Mg O Mg O Mg O Mg O Mg O Mg O Mg O Mg O Mg O Mg O Mg O Mg O Mg O Mg O", "substrate_atoms": 160, "positions_from_the_learned_potential_A": [[0.3, 3.86, 7.18], [5.08, 5.3, 7.63], [2.41, 5.72, 7.44], [2.83, 3.45, 7.44], [3.63, 4.01, 7.35], [1.81, 6.32, 7.91], [3.43, 0.97, 7.81], [4.5, 5.84, 8.18], [5.99, 1.44, 7.73], [0.14, 1.23, 8.16], [3.02, 6.61, 9.08], [3.84, 6.79, 9.6], [5.29, 2.0, 9.51], [6.56, 6.75, 9.67], [1.49, 1.17, 9.66], [6.12, 3.7, 9.82], [0.35, 3.96, 9.84], [1.09, 2.04, 9.75], [4.64, 2.25, 10.19], [2.96, 4.28, 10.34], [3.24, 0.4, 11.72], [1.5, 6.21, 11.88], [5.09, 6.04, 12.23], [5.85, 0.05, 12.24], [0.06, 7.48, 12.26], [4.71, 5.15, 12.36], [6.33, 2.77, 12.37], [0.91, 5.74, 12.49], [2.3, 2.83, 12.58], [3.12, 2.74, 13.13], [6.0, 5.05, 13.56], [0.12, 4.96, 14.11], [1.51, 2.05, 14.2], [2.79, 5.03, 14.32], [4.41, 2.64, 14.33], [2.36, 0.31, 14.43], [3.27, 7.74, 14.46], [4.03, 1.75, 14.46], [0.91, 1.57, 14.8], [5.88, 7.4, 15.02], [6.19, 3.5, 16.29], [4.46, 5.47, 16.51], [1.34, 5.64, 16.85], [2.09, 3.85, 16.86], [3.0, 4.21, 16.88], [0.96, 6.54, 16.98], [2.58, 1.13, 17.0], [3.85, 5.94, 17.12], [5.25, 1.07, 17.2], [6.06, 1.15, 17.76], [2.25, 6.64, 18.18], [3.06, 6.72, 18.74], [4.46, 1.85, 18.82], [5.73, 6.66, 18.94], [0.66, 1.25, 18.96], [5.31, 3.58, 19.06], [6.22, 3.94, 19.08], [0.28, 2.15, 19.08], [3.84, 2.34, 19.4], [2.09, 4.26, 19.61], [2.5, 0.39, 20.9], [0.68, 6.18, 21.38], [4.35, 6.07, 21.52], [5.54, 0.56, 21.22], [6.09, 7.61, 21.35], [3.76, 5.31, 21.54], [5.39, 3.19, 21.83], [6.63, 5.81, 21.86], [1.43, 2.91, 21.85], [1.57, 2.28, 22.59], [5.59, 4.55, 24.57], [6.07, 5.16, 23.98], [0.83, 1.86, 24.15], [2.04, 4.91, 23.58], [4.29, 2.3, 24.07], [2.86, 15.43, 23.75], [2.4, 7.38, 24.16], [3.43, 1.87, 23.95], [1.36, 1.05, 24.09], [5.18, 7.69, 23.9], [0.3, 11.65, 7.18], [5.08, 13.09, 7.63], [2.41, 13.51, 7.44], [2.83, 11.24, 7.44], [3.63, 11.8, 7.35], [1.81, 14.11, 7.91], [3.43, 8.76, 7.81], [4.5, 13.63, 8.18], [5.99, 9.23, 7.73], [0.14, 9.02, 8.16], [3.02, 14.4, 9.08], [3.84, 14.58, 9.6], [5.29, 9.79, 9.51], [6.56, 14.54, 9.67], [1.49, 8.96, 9.66], [6.12, 11.49, 9.82], [0.35, 11.75, 9.84], [1.09, 9.83, 9.75], [4.64, 10.04, 10.19], [2.96, 12.07, 10.34], [3.24, 8.19, 11.72], [1.5, 14.0, 11.88], [5.09, 13.83, 12.23], [5.85, 7.84, 12.24], [0.06, 15.27, 12.26], [4.71, 12.94, 12.36], [6.33, 10.56, 12.37], [0.91, 13.53, 12.49], [2.3, 10.62, 12.58], [3.12, 10.53, 13.13], [6.0, 12.84, 13.56], [0.12, 12.75, 14.11], [1.51, 9.84, 14.2], [2.79, 12.82, 14.32], [4.41, 10.43, 14.33], [2.36, 8.1, 14.43], [3.27, 15.53, 14.46], [4.03, 9.54, 14.46], [0.91, 9.36, 14.8], [5.88, 15.19, 15.02], [6.19, 11.29, 16.29], [4.46, 13.26, 16.51], [1.34, 13.43, 16.85], [2.09, 11.64, 16.86], [3.0, 12.0, 16.88], [0.96, 14.33, 16.98], [2.58, 8.92, 17.0], [3.85, 13.73, 17.12], [5.25, 8.86, 17.2], [6.06, 8.94, 17.76], [2.25, 14.43, 18.18], [3.06, 14.51, 18.74], [4.46, 9.64, 18.82], [5.73, 14.45, 18.94], [0.66, 9.04, 18.96], [5.31, 11.37, 19.06], [6.22, 11.73, 19.08], [0.28, 9.94, 19.08], [3.87, 10.07, 19.46], [2.2, 12.06, 19.57], [2.47, 8.11, 20.89], [0.93, 13.75, 21.46], [3.99, 13.7, 21.78], [5.18, 7.95, 21.35], [6.12, 0.92, 20.53], [4.4, 13.03, 21.22], [5.6, 10.74, 21.62], [0.04, 13.41, 21.31], [1.62, 10.55, 21.74], [2.44, 10.32, 22.24], [6.22, 11.44, 24.28], [6.39, 12.38, 24.15], [0.97, 9.87, 23.33], [2.28, 12.44, 23.55], [3.74, 10.09, 23.41], [1.75, 8.09, 24.02], [3.36, 14.78, 23.24], [3.23, 9.68, 24.13], [0.55, 9.52, 24.13], [5.95, 14.96, 23.46], [6.06, 6.02, 43.21], [1.32, 5.37, 43.22], [1.32, 5.37, 41.12], [6.06, 6.02, 41.1], [3.27, 4.72, 39.03], [1.32, 5.37, 39.01], [1.32, 5.37, 36.93], [2.15, 7.32, 36.93], [6.06, 6.02, 34.84], [1.32, 5.37, 34.84], [1.32, 5.37, 32.74], [0.48, 3.42, 32.74], [6.07, 6.02, 30.64], [1.32, 5.38, 30.67], [1.34, 5.39, 28.56], [6.08, 6.01, 28.58], [6.11, 5.97, 26.49], [1.38, 5.35, 26.44], [0.48, 3.42, 43.21], [2.43, 2.77, 43.22], [2.43, 2.77, 41.12], [0.48, 3.42, 41.1], [4.39, 2.13, 39.03], [2.43, 2.78, 39.01], [2.43, 2.78, 36.93], [3.27, 4.72, 36.93], [0.48, 3.42, 34.84], [2.43, 2.78, 34.84], [2.43, 2.78, 32.74], [1.6, 0.83, 32.74], [0.49, 3.42, 30.65], [2.43, 2.77, 30.67], [2.44, 2.74, 28.53], [0.49, 3.43, 28.59], [0.47, 3.4, 26.57], [2.42, 2.83, 26.44], [3.27, 4.72, 43.21], [5.22, 4.07, 43.22], [5.22, 4.07, 41.12], [3.27, 4.72, 41.1], [0.48, 3.42, 39.03], [5.22, 4.07, 39.01], [5.22, 4.07, 36.93], [6.06, 6.02, 36.93], [3.27, 4.72, 34.84], [5.22, 4.07, 34.84], [5.22, 4.07, 32.74], [4.39, 2.13, 32.74], [3.27, 4.71, 30.65], [5.23, 4.08, 30.67], [5.22, 4.04, 28.58], [3.28, 4.73, 28.61], [3.32, 4.7, 26.61], [5.25, 4.07, 26.5], [1.6, 0.83, 43.21], [3.55, 0.18, 43.22], [3.55, 0.18, 41.12], [1.59, 0.83, 41.1], [5.5, 15.11, 39.03], [3.55, 0.18, 39.01], [3.55, 0.18, 36.93], [4.39, 2.13, 36.93], [1.6, 0.83, 34.84], [3.55, 0.18, 34.84], [3.55, 0.18, 32.74], [2.71, 13.81, 32.74], [1.59, 0.82, 30.64], [3.54, 0.17, 30.67], [3.53, 0.23, 28.53], [1.58, 0.83, 28.57], [1.58, 0.85, 26.2], [3.54, 0.18, 26.44], [4.39, 2.12, 43.21], [6.34, 1.48, 43.22], [6.34, 1.48, 41.12], [4.39, 2.13, 41.1], [1.59, 0.83, 39.03], [6.34, 1.48, 39.01], [6.34, 1.48, 36.93], [0.48, 3.42, 36.93], [4.39, 2.13, 34.84], [6.34, 1.48, 34.84], [6.34, 1.48, 32.74], [5.5, 15.11, 32.74], [4.38, 2.12, 30.65], [6.34, 1.48, 30.67], [6.33, 1.48, 28.54], [4.38, 2.13, 28.6], [4.39, 2.14, 26.13], [6.32, 1.48, 26.46], [6.62, 12.51, 43.21], [1.87, 11.86, 43.22], [1.87, 11.86, 41.12], [6.62, 12.51, 41.1], [3.83, 11.21, 39.03], [1.87, 11.86, 39.01], [1.87, 11.86, 36.93], [2.71, 13.81, 36.93], [6.62, 12.51, 34.84], [1.87, 11.86, 34.84], [1.87, 11.86, 32.74], [1.04, 9.92, 32.74], [6.62, 12.52, 30.63], [1.87, 11.86, 30.66], [1.84, 11.84, 28.49], [6.62, 12.53, 28.54], [6.57, 12.53, 26.26], [1.91, 11.9, 26.31], [2.71, 13.81, 43.21], [4.67, 13.16, 43.22], [4.66, 13.16, 41.12], [2.71, 13.81, 41.1], [6.62, 12.51, 39.03], [4.66, 13.16, 39.01], [4.67, 13.16, 36.93], [5.5, 15.11, 36.93], [2.71, 13.81, 34.84], [4.67, 13.16, 34.84], [4.67, 13.16, 32.74], [3.83, 11.22, 32.74], [2.7, 13.81, 30.63], [4.66, 13.16, 30.66], [4.66, 13.15, 28.55], [2.69, 13.81, 28.56], [2.72, 13.87, 26.54], [4.62, 13.19, 26.47], [5.5, 15.11, 43.21], [0.76, 14.46, 43.22], [0.76, 14.46, 41.12], [5.5, 15.11, 41.1], [2.71, 13.81, 39.03], [0.76, 14.46, 39.01], [0.76, 14.46, 36.93], [1.6, 0.83, 36.93], [5.5, 15.11, 34.84], [0.76, 14.46, 34.84], [0.76, 14.46, 32.74], [6.62, 12.51, 32.74], [5.5, 15.11, 30.64], [0.75, 14.46, 30.66], [0.76, 14.47, 28.53], [5.49, 15.11, 28.6], [5.47, 15.13, 26.6], [0.73, 14.46, 26.37], [1.04, 9.92, 43.21], [2.99, 9.27, 43.22], [2.99, 9.27, 41.12], [1.04, 9.92, 41.1], [4.94, 8.62, 39.03], [2.99, 9.27, 39.01], [2.99, 9.27, 36.93], [3.83, 11.22, 36.93], [1.04, 9.92, 34.84], [2.99, 9.27, 34.84], [2.99, 9.27, 32.74], [2.15, 7.32, 32.74], [1.03, 9.92, 30.64], [2.98, 9.27, 30.67], [2.94, 9.26, 28.54], [1.03, 9.92, 28.57], [0.96, 9.86, 26.16], [3.01, 9.28, 26.45], [3.83, 11.21, 43.21], [5.78, 10.56, 43.22], [5.78, 10.56, 41.12], [3.83, 11.21, 41.1], [1.04, 9.92, 39.03], [5.78, 10.57, 39.01], [5.78, 10.57, 36.93], [6.62, 12.51, 36.93], [3.83, 11.22, 34.84], [5.78, 10.57, 34.84], [5.78, 10.57, 32.74], [4.94, 8.62, 32.74], [3.82, 11.21, 30.63], [5.78, 10.58, 30.66], [5.81, 10.6, 28.54], [3.81, 11.22, 28.57], [3.84, 11.21, 26.5], [5.74, 10.54, 26.49], [2.15, 7.32, 43.21], [4.11, 6.67, 43.22], [4.11, 6.67, 41.12], [2.15, 7.32, 41.1], [6.06, 6.02, 39.03], [4.11, 6.67, 39.01], [4.11, 6.67, 36.93], [4.94, 8.62, 36.93], [2.15, 7.32, 34.84], [4.11, 6.67, 34.84], [4.11, 6.67, 32.74], [3.27, 4.72, 32.74], [2.16, 7.32, 30.64], [4.11, 6.67, 30.67], [4.11, 6.67, 28.57], [2.17, 7.32, 28.56], [2.2, 7.33, 26.26], [4.16, 6.66, 26.45], [4.94, 8.62, 43.21], [0.2, 7.97, 43.22], [0.2, 7.97, 41.12], [4.94, 8.62, 41.1], [2.15, 7.32, 39.03], [0.2, 7.97, 39.01], [0.2, 7.97, 36.93], [1.04, 9.92, 36.93], [4.94, 8.62, 34.84], [0.2, 7.97, 34.84], [0.2, 7.97, 32.74], [6.06, 6.02, 32.74], [4.95, 8.62, 30.65], [0.21, 7.97, 30.66], [0.23, 7.98, 28.53], [4.94, 8.62, 28.63], [4.93, 8.66, 26.68], [0.13, 7.91, 26.43]], "relaxed_positions_A": [[0.3, 3.86, 7.18], [5.08, 5.3, 7.63], [2.41, 5.72, 7.44], [2.83, 3.45, 7.44], [3.63, 4.01, 7.35], [1.81, 6.32, 7.91], [3.43, 0.97, 7.81], [4.5, 5.84, 8.18], [5.99, 1.44, 7.73], [0.14, 1.23, 8.16], [3.02, 6.61, 9.08], [3.84, 6.79, 9.6], [5.29, 2.0, 9.51], [6.56, 6.75, 9.67], [1.49, 1.17, 9.66], [6.12, 3.7, 9.82], [0.35, 3.96, 9.84], [1.09, 2.04, 9.75], [4.64, 2.25, 10.19], [2.96, 4.28, 10.34], [3.24, 0.4, 11.72], [1.5, 6.21, 11.88], [5.09, 6.04, 12.23], [5.85, 0.05, 12.24], [0.06, 7.48, 12.26], [4.71, 5.15, 12.36], [6.33, 2.77, 12.37], [0.91, 5.74, 12.49], [2.3, 2.83, 12.58], [3.12, 2.74, 13.13], [6.0, 5.05, 13.56], [0.12, 4.96, 14.11], [1.51, 2.05, 14.2], [2.79, 5.03, 14.32], [4.41, 2.64, 14.33], [2.36, 0.31, 14.43], [3.27, 7.74, 14.46], [4.03, 1.75, 14.46], [0.91, 1.57, 14.8], [5.88, 7.4, 15.02], [6.19, 3.5, 16.29], [4.46, 5.47, 16.51], [1.34, 5.64, 16.85], [2.09, 3.85, 16.86], [3.0, 4.21, 16.88], [0.96, 6.54, 16.98], [2.58, 1.13, 17.0], [3.85, 5.94, 17.12], [5.25, 1.07, 17.2], [6.06, 1.15, 17.76], [2.25, 6.64, 18.18], [3.06, 6.72, 18.74], [4.46, 1.85, 18.82], [5.73, 6.66, 18.94], [0.66, 1.25, 18.96], [5.31, 3.58, 19.06], [6.22, 3.94, 19.08], [0.28, 2.15, 19.08], [3.82, 2.38, 19.34], [2.08, 4.26, 19.65], [2.54, 0.45, 20.95], [0.62, 6.14, 21.27], [4.36, 6.05, 21.54], [5.39, 0.55, 21.17], [6.05, 7.5, 21.36], [3.75, 5.3, 21.52], [5.42, 3.22, 21.81], [6.74, 5.81, 21.98], [1.47, 2.86, 21.84], [1.4, 2.28, 22.63], [5.66, 4.61, 24.49], [6.12, 5.13, 23.8], [0.49, 1.67, 24.44], [2.08, 4.81, 23.61], [4.25, 2.33, 24.01], [3.01, 15.44, 23.88], [2.41, 7.34, 24.05], [3.37, 1.93, 23.95], [1.23, 1.19, 24.02], [5.2, 7.69, 23.92], [0.3, 11.65, 7.18], [5.08, 13.09, 7.63], [2.41, 13.51, 7.44], [2.83, 11.24, 7.44], [3.63, 11.8, 7.35], [1.81, 14.11, 7.91], [3.43, 8.76, 7.81], [4.5, 13.63, 8.18], [5.99, 9.23, 7.73], [0.14, 9.02, 8.16], [3.02, 14.4, 9.08], [3.84, 14.58, 9.6], [5.29, 9.79, 9.51], [6.56, 14.54, 9.67], [1.49, 8.96, 9.66], [6.12, 11.49, 9.82], [0.35, 11.75, 9.84], [1.09, 9.83, 9.75], [4.64, 10.04, 10.19], [2.96, 12.07, 10.34], [3.24, 8.19, 11.72], [1.5, 14.0, 11.88], [5.09, 13.83, 12.23], [5.85, 7.84, 12.24], [0.06, 15.27, 12.26], [4.71, 12.94, 12.36], [6.33, 10.56, 12.37], [0.91, 13.53, 12.49], [2.3, 10.62, 12.58], [3.12, 10.53, 13.13], [6.0, 12.84, 13.56], [0.12, 12.75, 14.11], [1.51, 9.84, 14.2], [2.79, 12.82, 14.32], [4.41, 10.43, 14.33], [2.36, 8.1, 14.43], [3.27, 15.53, 14.46], [4.03, 9.54, 14.46], [0.91, 9.36, 14.8], [5.88, 15.19, 15.02], [6.19, 11.29, 16.29], [4.46, 13.26, 16.51], [1.34, 13.43, 16.85], [2.09, 11.64, 16.86], [3.0, 12.0, 16.88], [0.96, 14.33, 16.98], [2.58, 8.92, 17.0], [3.85, 13.73, 17.12], [5.25, 8.86, 17.2], [6.06, 8.94, 17.76], [2.25, 14.43, 18.18], [3.06, 14.51, 18.74], [4.46, 9.64, 18.82], [5.73, 14.45, 18.94], [0.66, 9.04, 18.96], [5.31, 11.37, 19.06], [6.22, 11.73, 19.08], [0.28, 9.94, 19.08], [3.86, 10.08, 19.44], [2.21, 12.07, 19.59], [2.47, 8.08, 20.95], [0.88, 13.81, 21.38], [4.05, 13.72, 21.76], [5.18, 7.94, 21.35], [6.07, 0.89, 20.56], [4.33, 12.95, 21.25], [5.63, 10.7, 21.63], [0.03, 13.36, 21.29], [1.63, 10.56, 21.71], [2.45, 10.33, 22.22], [6.18, 11.45, 24.29], [6.4, 12.38, 24.08], [1.0, 9.87, 23.31], [2.28, 12.46, 23.54], [3.74, 10.08, 23.35], [1.77, 8.08, 23.98], [3.35, 14.8, 23.24], [3.26, 9.7, 24.1], [0.55, 9.5, 24.08], [5.97, 14.93, 23.42], [6.08, 6.05, 43.2], [1.33, 5.4, 43.22], [1.33, 5.4, 41.12], [6.08, 6.05, 41.1], [3.29, 4.75, 39.02], [1.33, 5.4, 39.01], [1.33, 5.4, 36.93], [2.17, 7.35, 36.93], [6.08, 6.05, 34.83], [1.33, 5.4, 34.83], [1.33, 5.4, 32.73], [0.5, 3.46, 32.73], [6.08, 6.05, 30.64], [1.34, 5.41, 30.64], [1.36, 5.42, 28.56], [6.09, 6.04, 28.55], [6.13, 6.01, 26.52], [1.39, 5.37, 26.38], [0.5, 3.45, 43.2], [2.45, 2.8, 43.22], [2.45, 2.8, 41.12], [0.5, 3.45, 41.1], [4.4, 2.16, 39.02], [2.45, 2.81, 39.01], [2.45, 2.81, 36.93], [3.29, 4.75, 36.93], [0.5, 3.46, 34.83], [2.45, 2.81, 34.83], [2.45, 2.81, 32.73], [1.61, 0.86, 32.73], [0.5, 3.45, 30.64], [2.45, 2.8, 30.64], [2.47, 2.77, 28.51], [0.51, 3.46, 28.55], [0.5, 3.43, 26.54], [2.45, 2.87, 26.4], [3.29, 4.75, 43.2], [5.24, 4.1, 43.22], [5.24, 4.1, 41.12], [3.29, 4.75, 41.1], [0.5, 3.45, 39.02], [5.24, 4.1, 39.01], [5.24, 4.1, 36.93], [6.08, 6.05, 36.93], [3.29, 4.75, 34.83], [5.24, 4.1, 34.83], [5.24, 4.1, 32.73], [4.4, 2.16, 32.73], [3.29, 4.75, 30.65], [5.25, 4.1, 30.65], [5.25, 4.07, 28.57], [3.31, 4.76, 28.58], [3.34, 4.75, 26.6], [5.27, 4.12, 26.43], [1.61, 0.86, 43.2], [3.57, 0.21, 43.22], [3.57, 0.21, 41.12], [1.61, 0.86, 41.1], [5.52, 15.14, 39.02], [3.57, 0.21, 39.01], [3.57, 0.21, 36.93], [4.4, 2.16, 36.93], [1.61, 0.86, 34.83], [3.57, 0.21, 34.83], [3.57, 0.21, 32.73], [2.73, 13.84, 32.73], [1.61, 0.86, 30.63], [3.56, 0.2, 30.63], [3.55, 0.25, 28.51], [1.6, 0.86, 28.5], [1.62, 0.88, 26.21], [3.56, 0.21, 26.37], [4.4, 2.15, 43.2], [6.36, 1.51, 43.22], [6.36, 1.51, 41.12], [4.4, 2.16, 41.1], [1.61, 0.86, 39.02], [6.36, 1.51, 39.01], [6.36, 1.51, 36.93], [0.5, 3.46, 36.93], [4.4, 2.16, 34.83], [6.36, 1.51, 34.83], [6.36, 1.51, 32.73], [5.52, 15.14, 32.73], [4.4, 2.15, 30.64], [6.36, 1.51, 30.63], [6.35, 1.51, 28.51], [4.41, 2.16, 28.55], [4.4, 2.18, 26.11], [6.34, 1.52, 26.38], [6.64, 12.54, 43.2], [1.89, 11.89, 43.22], [1.89, 11.89, 41.12], [6.64, 12.54, 41.1], [3.84, 11.24, 39.02], [1.89, 11.89, 39.01], [1.89, 11.89, 36.93], [2.73, 13.84, 36.93], [6.64, 12.54, 34.83], [1.89, 11.89, 34.83], [1.89, 11.89, 32.73], [1.05, 9.95, 32.73], [6.64, 12.55, 30.63], [1.89, 11.89, 30.62], [1.86, 11.87, 28.48], [6.64, 12.56, 28.49], [6.59, 12.55, 26.26], [1.94, 11.93, 26.25], [2.73, 13.84, 43.2], [4.68, 13.19, 43.22], [4.68, 13.19, 41.12], [2.73, 13.84, 41.1], [6.64, 12.54, 39.02], [4.68, 13.19, 39.01], [4.68, 13.19, 36.93], [5.52, 15.14, 36.93], [2.73, 13.84, 34.83], [4.68, 13.19, 34.83], [4.68, 13.19, 32.73], [3.85, 11.25, 32.73], [2.72, 13.84, 30.63], [4.68, 13.19, 30.62], [4.68, 13.19, 28.53], [2.71, 13.84, 28.52], [2.74, 13.9, 26.51], [4.64, 13.22, 26.42], [5.52, 15.14, 43.2], [0.78, 14.49, 43.22], [0.77, 14.49, 41.12], [5.52, 15.14, 41.1], [2.73, 13.84, 39.02], [0.77, 14.49, 39.01], [0.78, 14.49, 36.93], [1.61, 0.86, 36.93], [5.52, 15.14, 34.83], [0.78, 14.49, 34.83], [0.78, 14.49, 32.73], [6.64, 12.54, 32.73], [5.52, 15.14, 30.64], [0.77, 14.49, 30.63], [0.77, 14.5, 28.51], [5.51, 15.14, 28.55], [5.49, 15.16, 26.58], [0.74, 14.5, 26.31], [1.05, 9.95, 43.2], [3.01, 9.3, 43.22], [3.01, 9.3, 41.12], [1.05, 9.95, 41.1], [4.96, 8.65, 39.02], [3.01, 9.3, 39.01], [3.01, 9.3, 36.93], [3.85, 11.25, 36.93], [1.05, 9.95, 34.83], [3.01, 9.3, 34.83], [3.01, 9.3, 32.73], [2.17, 7.35, 32.73], [1.05, 9.95, 30.63], [3.0, 9.3, 30.63], [2.96, 9.29, 28.51], [1.05, 9.95, 28.51], [0.99, 9.88, 26.14], [3.03, 9.3, 26.37], [3.85, 11.24, 43.2], [5.8, 10.59, 43.22], [5.8, 10.59, 41.12], [3.84, 11.24, 41.1], [1.05, 9.95, 39.02], [5.8, 10.6, 39.01], [5.8, 10.6, 36.93], [6.64, 12.54, 36.93], [3.85, 11.25, 34.83], [5.8, 10.6, 34.83], [5.8, 10.6, 32.73], [4.96, 8.65, 32.73], [3.84, 11.24, 30.62], [5.8, 10.61, 30.63], [5.83, 10.63, 28.53], [3.83, 11.24, 28.52], [3.86, 11.25, 26.47], [5.76, 10.58, 26.45], [2.17, 7.35, 43.2], [4.12, 6.7, 43.22], [4.12, 6.7, 41.12], [2.17, 7.35, 41.1], [6.08, 6.05, 39.02], [4.12, 6.7, 39.01], [4.12, 6.7, 36.93], [4.96, 8.65, 36.93], [2.17, 7.35, 34.83], [4.12, 6.7, 34.83], [4.12, 6.7, 32.73], [3.29, 4.75, 32.73], [2.18, 7.35, 30.64], [4.13, 6.7, 30.64], [4.13, 6.71, 28.56], [2.18, 7.34, 28.51], [2.21, 7.35, 26.22], [4.19, 6.69, 26.39], [4.96, 8.65, 43.2], [0.22, 8.0, 43.22], [0.22, 8.0, 41.12], [4.96, 8.65, 41.1], [2.17, 7.35, 39.02], [0.22, 8.0, 39.01], [0.22, 8.0, 36.93], [1.05, 9.95, 36.93], [4.96, 8.65, 34.83], [0.22, 8.0, 34.83], [0.22, 8.0, 32.73], [6.08, 6.05, 32.73], [4.96, 8.66, 30.64], [0.23, 8.0, 30.63], [0.26, 8.01, 28.52], [4.96, 8.65, 28.59], [4.96, 8.7, 26.66], [0.14, 7.94, 26.4]], "largest_force_eV_per_A": 0.039}, "notes_on_the_results": {"warnings": ["The joined cell has rearranged, moving an atom of H in BaO₂H₂ by 2.3 Å, and another search could end elsewhere.", "Alone, the slab of BaO₂H₂ has rearranged, moving an atom of H by 2.3 Å, much as in the joined cell. Its bare levels are that slab's, and the work is measured against it."]}, "run_times": ["structure search with the learned potential PET-MAD and D3 (376 atoms): 1,111 s on 16 vCPUs (AMD EPYC).", "r²SCAN+rVV10 potentials and edges of a bulk crystal in our DFT code, 2 runs (2 to 40 atoms): 6 to 20 s each on 16 vCPUs (AMD EPYC, Intel Xeon).", "HSE06 band edges of a bulk crystal in our DFT code (40 atoms): 34 s on 60 vCPUs (Intel Xeon).", "HSE06 band edges of a bulk crystal in our DFT code (2 atoms): 4 s on 16 vCPUs (AMD EPYC).", "r²SCAN+rVV10 relaxation of a slab in our DFT code, 4 runs (160 to 376 atoms): 286 to 3,881 s each on 16 vCPUs (Intel Xeon).", "r²SCAN+rVV10 single point of a slab in our DFT code, 3 runs (160 to 376 atoms): 110 to 1,246 s each on 16 vCPUs (Intel Xeon)."]}